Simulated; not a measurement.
{"reaction": "NbHCp2 + SiH2Cl2 → NbH2(SiHCl2)Cp2", "what": "Oxidative addition in the gas: the metal inserts into the Si–H bond of SiH2Cl2.", "abbreviations": {"Cp": "cyclopentadienyl, C5H5"}, "about": "One reaction of two uncharged molecules in the gas. The first is a precursor for atomic layer or chemical vapour deposition, a fragment of one or the product of its earlier exchanges, and the other a co-reactant, etchant, by-product or radical that it may meet. Such reactions run where doses overlap, and are only analogues of those on a surface. The reaction was listed by rule, so the same pair may react faster in another way, and its molecules may never have been made. Each is taken as a monomer, though some, such as BH3 and many of Al's, dimerise. Formulas show which atoms are joined, and no multiple bonds.", "method": {"program": "PySCF 2.15.1, in Gaussian basis sets with density fitting. Elements beyond Kr have scalar-relativistic core potentials, and lighter ones no relativity.", "search": "The learned potential OrbMol-v2 searched each molecule's shapes, conformers and spins. It sought the path from random guesses with the bonds half made, and by drawing the free molecules together, and followed each saddle down on both sides. Isomers of one complex are taken to interconvert freely.", "structures": "The lowest few forms of each molecule and the lowest path's saddles were relaxed in ωB97X-D3(BJ), in def2-TZVP with def2-SVP on C and H. So were that path's intermediates, and the reactants' complex and the deepest one where the potential binds them by over 34 kJ/mol, in one whole spin. That functional also gave the harmonic vibrations (by finite differences), the dipoles, the Mayer bond orders and the Hirshfeld charges, whose free atoms are spherical, spin-restricted Hartree–Fock ones.", "energies": "Single points on those structures in def2-TZVPD, with no counterpoise correction. ωB97M-V is the main method, and each molecule has the spin that is lowest in it. Open shells are unrestricted, and so is a singlet saddle, pair's complex or molecule with a partly filled d shell, where ωB97X-D3(BJ) finds that lower. Those states were tested for stability only in that functional, from which the others start. The d⁰ molecules of Cr, Ru and Os were tested too, unless a doubt says otherwise, but are taken as open shells only where all four functionals prefer that by 8 kJ/mol or more, since exact exchange favours it. Other singlet molecules are restricted and untested. r²SCAN has no exact exchange, and usually puts barriers too low. Spin–orbit coupling is left out, but for the levels of free O, OH and halogen atoms, which are from separate first-order PBE0 runs in our DFT code.", "thermal_terms": "Ideal gases at 1 bar, of rigid rotors with unscaled harmonic vibrations, each in one conformer. The entropy of modes under about 100 cm⁻¹ is damped by Grimme's formula. All the methods share these terms.", "rates": "Transition-state theory from the free reactants over each saddle, with Eckart's tunnelling. That is in series with their meeting, as hard spheres 5 Å across, and with the products' parting, by detailed balance with such a meeting (or for a single product, with its falling apart at kT/h). They're forward rates, in the limit of high pressure, with any complex in a steady state. An error of 10 kJ/mol changes one eightfold at 300 °C. The shared entropies' error can be tenfold too, and isn't in the spread."}, "known_errors": ["Against measurements on small molecules, ωB97M-V missed three of our five marks. Its reaction enthalpies are off by 7 kJ/mol on average (8%) in 27 cases with no transition metal, which passed, and by 20 (24%) in 14 with one, which missed. Its 16 rates of abstraction are off threefold on average, which passed. Its 12 other rates are off twentyfold, and their changes between like cases by 106%, which missed. The worst are its only two of transition metals: Ti(NMe2)4 with NH3 is ten million times too slow, for no known reason, and Fe(CO)4 with H2, which changes spin, 20,000 times too fast. Its 20 activation energies are off by 7 kJ/mol (42%), which missed. In that order CCSD(T), which lacks that Ti case, is off by 6%, 16%, elevenfold, eightfold and 21%. Four more cases have no calculated rate. Nearly all the rates are of silanes and germanes, and none is of Mo, W, Ru, Rh or Ir, nor of an exchange between centres, a silylation, an addition to an oxo or a transfer of O.", "In 47 random cases with a rate, most of them small, a separate search from other random starts gave one over ten times higher in 1 (2%), by 300,000 times, and over ten times lower in 2.", "DFT refines only the potential's lowest saddle for a stage, unless that fails. "], "molecules": {"NbHCp2": {"spin": "triplet", "other_spins_over_it_kJ_mol": {"singlet, as one determinant that mixes spins (⟨S²⟩ is 1.00 in ωB97M-V), so the pure spin's gap can be twice this": {"ωB97M-V": 26.4, "PW6B95-D3(BJ)": 23.9, "PBE0-D3(BJ)": 23.8, "r²SCAN-D4": 21.6}}, "charges_e": ["Nb +0.39"], "dipole_D": 1.77, "symmetry_number": 2}, "SiH2Cl2": {"spin": "singlet", "reacting_bonds": ["Si–H 1.47 Å, order 0.94"], "charges_e": ["Si +0.35"], "dipole_D": 1.23, "symmetry_number": 2}, "NbH2(SiHCl2)Cp2": {"spin": "singlet", "reacting_bonds": ["Nb–Si 2.50 Å, order 0.91", "Nb–H 1.73 Å, order 0.87"], "charges_e": ["Nb +0.40"], "dipole_D": 6.21, "symmetry_number": 1}}, "the_parted_bond_in_the_product": "Si–H 3.59 Å, order 0.00", "reaction_enthalpy_at_298_K_kJ_mol": {"ωB97M-V": -158.5, "PW6B95-D3(BJ)": -176.5, "PBE0-D3(BJ)": -173.9, "r²SCAN-D4": -162.4, "range": "18.0 kJ/mol, 11% of their mean size", "signs": "agree"}, "of_which_zero_point_kJ_mol": 12.1, "reaction_entropy_at_298_K_J_mol_K": -201.0, "ωB97M-V_reaction_free_energy_at_1_bar_kJ_mol": {"100 °C": -83.2, "200 °C": -62.9, "300 °C": -42.6, "400 °C": -22.5}, "paths": [{"whole_spin": "singlet", "tries": 100, "path": "The lowest found. A lower one may exist.", "stages": [{"no_barrier": "On the potential the free reactants can fall together into the product with no barrier. ωB97X-D3(BJ) single points at 20 places on that approach, from +36 to -191 kJ/mol over those molecules in their lowest spins, show none over 4 kJ/mol, though one between two of them wouldn't show, and that functional and basis tend to bind more than ωB97M-V does."}]}, {"whole_spin": "triplet", "tries": 336, "path": "None was found, which doesn't show that the reaction is slow.", "lowest_complexes_found": [{"what": "the reactants' complex", "enthalpy_over_the_free_reactants_at_298_K_kJ_mol": {"ωB97M-V": -20.5, "PW6B95-D3(BJ)": -22.9, "PBE0-D3(BJ)": -22.7, "r²SCAN-D4": -16.0, "range": "6.9 kJ/mol, 34% of their mean size", "signs": "agree"}, "entropy_at_298_K_J_mol_K": -150.0, "parting": ["Si–H 1.47 Å, order 0.91"], "forming": ["Nb–Si 3.80 Å, order 0.09", "Nb–H 3.08 Å, order 0.03"], "charge_on_the_first_reactants_atoms_e": 0.08, "spin_on_them": 1.96}]}], "rates": {"whole_spin": "singlet", "no_saddle": "The methods enter only by the reaction's free energy, so their agreement says nothing of the rate's error.", "°C": [100, 200, 300, 400], "log10_rate_constant_cm3_per_molecule_and_s": {"hard spheres": [-9.6, -9.5, -9.5, -9.4]}, "ωB97M-V_log10_chance_per_collision": [0.0, 0.0, 0.0, 0.0], "ωB97M-V_limited_at_300_°C_by": "the reactants' meeting, so this is only a ceiling, and the need to line up can make the real rate far lower"}, "doubts": ["A single product has to lose its energy in collisions, so at a reactor's low pressure the rate can be far lower, or the product may fall apart in another way.", "Some of these results are doubtful; see the notes after them."], "notes_on_the_results": {"doubts": ["The rate is the singlet path's, which the reactants in their lowest spins can reach only by a change of spin. That crossing wasn't calculated, and can make it far slower."]}, "run_times": ["search over shapes, conformers and spins, with the learned potential OrbMol-v2, 2 runs (5 to 22 atoms): 13 to 306 s each on 4 vCPUs (AMD EPYC, Intel Xeon).", "ωB97X-D3(BJ) relaxations and vibrations, and single points in four functionals, in PySCF (22 atoms): 5,531 s on 8 vCPUs (AMD EPYC).", "ωB97X-D3(BJ) relaxations and vibrations, and single points in four functionals, in PySCF (5 atoms): 66 s on 4 vCPUs (AMD EPYC).", "search over shapes, conformers and spins, with the learned potential OrbMol-v2 (27 atoms): 219 s on 16 vCPUs (AMD EPYC).", "ωB97X-D3(BJ) relaxations and vibrations, and single points in four functionals, in PySCF (27 atoms): 5,548 s on 16 vCPUs (AMD EPYC).", "search for a reaction's path, with the learned potential OrbMol-v2, 3 runs (27 atoms): 883 to 2,988 s each on 16 vCPUs (AMD EPYC, Intel Xeon).", "ωB97X-D3(BJ) single points along a path, in PySCF (27 atoms): 1,402 s on 16 vCPUs (AMD EPYC).", "ωB97X-D3(BJ) relaxation of a complex, its vibrations, and single points in four functionals, in PySCF (27 atoms): 5,166 s on 16 vCPUs (AMD EPYC)."]}